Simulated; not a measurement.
{"material": "Fm-3m ZrN(100) on R-3c Ga₂O₃(01-12)", "family": "metals on semiconductors and insulators", "design": {"substrate": "Ga2O3 R-3c", "film": "ZrN", "fit": 1}, "method": "One abrupt interface between two stoichiometric slabs in vacuum, at 0 K, with the film strained to the substrate. Indices are on the axes of each space group's standard setting. Each crystal was relaxed beforehand in r²SCAN+rVV10 in VASP. The learned potential PET-MAD ranked its faces and endings, and with D3 chose the arrangement, and but for magnetic metals and some other magnets set the film's thinning and inner displacements and each slab's far face, which DFT holds as they are. r²SCAN+rVV10 in our DFT code (PAW, 480 eV, dipole correction) relaxed up to 6 Å on each side of the interface, and the same atoms of each slab alone, for up to three pairs of endings. The values are those of the pair with the highest work of separation less the cost of its two cuts, which is the potential's less what the bare slabs gain in DFT. Band edges are those of the unstrained bulk crystals in HSE06, plus any spin–orbit shift from r²SCAN in VASP, lined up by the atoms' potentials in each slab's middle, and followed to the interface along any field there.", "check_against_measurements": {"summary": "The barriers were compared with published measurements on 249 pairs, whatever face was measured and with a pair's two barriers related by its measured gap, and were 0.45 eV off for electrons and 0.53 for holes (root mean square), with the largest misses on wide gaps. Their differences between two substrates under one metal beat predicting none, though for electrons only narrowly without the gaps of over 5 eV, but those between two metals on one substrate didn't: they were 0.44 eV off against 0.38, though 70% of those measured at 0.2 eV or more had the right sign. The works were compared with those of 62 pairs, mostly from liquid drops on ceramics or glass and then raised by 28% (the median by which the solid metals' calculated surface energies exceed their liquids' measured surface tensions), and were 0.76 J/m² too high on average, most of all on nitrides, SiC and diamond, and their differences were worse than predicting none (1.04 against 0.54 J/m²). The dipole is unchecked. Where two metals' barriers were calculated to differ by 0.65 eV or more, the measured difference was typically a third of that, so a ranking of metals is the calculation's, and may not hold in real contacts. The 25 electron barriers that were calculated at 0.6 eV or less, with 1.5 eV or more for holes, were 0.5 eV too low on average. About a fifth of the library was added after this comparison: most of its magnets, ordered alloys and semimetals, every crystal of over 24 atoms, and those with Pr, Nd or a noble gas. Eleven electron barriers with those metals, seven of them Cr's, were then 0.77 eV off, or 0.43 without Cr on BN, which was 2.2 eV too low. Three more were stopped unfinished.", "properties": {"electron barrier": {"bar": "missed, with an error in a change of substrate of 0.63 eV, against a bar of 0.40 and 1.31 for predicting no change", "least_change_taken_as_resolved": "0.65 eV"}, "hole barrier": {"bar": "missed, with an error in a change of substrate of 0.80 eV, against a bar of 0.40 and 1.71 for predicting no change", "least_change_taken_as_resolved": "0.8 eV"}}, "failed": {"a barrier's change between two metals on one substrate": "an error of 0.44 eV, against a bar of 0.40 and 0.38 for predicting no change", "work of separation": "an error in a change of 1.04 J/m², against a bar of 0.45 and 0.54 for predicting no change"}}, "known_limit": "Against measurements of liquid metals on crystals with a gap, this method's works of separation did worse than predicting no change. They are those of ideal, clean faces, and can be many times the measured ones, above all on diamond, SiC and nitrides. Our DFT code often warns that a k-mesh, which is shifted off Γ, lacks the crystal's symmetry. For 107 bulk crystals with that warning, the HSE06 gaps were within 0.1 eV of VASP's. Its effect on the slabs is untested.", "warnings": ["Nothing tests how far the two crystals would react in time, or whether this interface could be grown. Other faces, endings or oxygen contents can give very different values."], "caution": "Some of these results are doubtful; see the notes after them.", "substrate": {"formula": "Ga2O3", "space_group": "R-3c", "lattice_lengths_A": [4.985, 4.985, 13.421], "face": "(01-12)", "cells_in_the_ending": 1, "outer_planes_before_relaxing": "O₂, Ga₂ at 0.3 Å, O₂ at 1.1 Å, Ga₂ at 1.9 Å", "on_the_relaxed_bare_face": "each element's outermost atom lies at a depth of 0.0 Å for O and 0.4 Å for Ga", "hse06_gap_eV": 4.63, "r2scan_rvv10_gap_without_spin_orbit_coupling_eV": 3.53, "spin_orbit_coupling_included": true, "bare_ionisation_energy_eV": 8.15, "bare_electron_affinity_eV": 3.52}, "film": {"formula": "ZrN", "space_group": "Fm-3m", "lattice_lengths_A": [4.58, 4.58, 4.58], "face": "(100)", "cells_in_the_ending": 1, "outer_planes_before_relaxing": "ZrN, ZrN at 2.3 Å", "on_the_relaxed_bare_face": "each element's outermost atom lies at a depth of 0.0 Å for N and 0.1 Å for Zr", "note": "The lattice lengths are the unstrained crystal's, and the bare levels the strained film's.", "bare_work_function_eV": 2.15}, "fit": "5 cells of ZrN(100) on 2 of Ga₂O₃(01-12), with [031] along [20-2-1], in 53.0 Å² and 160 atoms; the film is strained by +3.9% and −2.6% in the plane and +0.0% along its normal", "values": {"electron_barrier_eV": 0.09, "hole_barrier_eV": 4.55, "work_of_separation_J_per_m2": 1.57, "shortest_distance_across_A": 2.07, "interface_dipole_eV": -1.45}, "standard_errors": {"electron_barrier_eV": 0.2, "hole_barrier_eV": 0.2, "interface_dipole_eV": 0.2}, "definitions": {"electron_barrier_eV": "The substrate's conduction edge less the Fermi level.", "hole_barrier_eV": "The Fermi level less the substrate's valence edge.", "work_of_separation_J_per_m2": "The energy to part the interface into two relaxed slabs, with the film still strained.", "shortest_distance_across_A": "The shortest distance between an atom of the substrate and one of the film.", "interface_dipole_eV": "How far joining raises the film's levels against the substrate's, from where a common vacuum level puts them.", "standard_errors": "Rough allowances for tied endings, a field in a slab, charge in r²SCAN's bands or a semimetal's gap on the k-mesh. They aren't statistical, and leave out the method's own error."}, "search": ["the learned potential PET-MAD, with D3's dispersion, relaxed 32 placings, and has a work of separation of 1.68 J/m² for this one", "Ga₂O₃ ends, before relaxing and in one cell of its face, in O₂, Ga₂ at 0.3 Å, O₂ at 1.1 Å, Ga₂ at 1.9 Å", "ZrN ends, before relaxing and in one cell of its face, in ZrN, ZrN at 2.3 Å"], "other_endings": [], "bonding": "shortest distance across 2.07 Å (Zr–O, the film's atom first); contacts within 1.17 times their covalent radii and 0.7 Å of both atoms' shortest: Zr–O 7.5 per nm² at 2.07–2.53 Å, Zr–Ga 3.8 per nm² at 2.74–3.33 Å", "structure": {"cell_A": [[4.985, 5.32, 0.0], [-4.985, 5.32, 0.0], [0.0, 0.0, 44.8]], "symbols": "O O Ga Ga O O Ga Ga O O O O Ga Ga O O Ga Ga O O O O Ga Ga O O Ga Ga O O O O Ga Ga O O Ga Ga O O O O Ga Ga O O Ga Ga O O O O Ga Ga O O Ga Ga O O O O Ga Ga O O Ga Ga O O O O Ga Ga O O Ga Ga O O O O Ga Ga O O Ga Ga O O O O Ga Ga O O Ga Ga O O Zr N Zr N Zr N Zr N Zr N Zr N Zr N Zr N Zr N Zr N Zr N Zr N Zr N Zr N Zr N Zr N Zr N Zr N Zr N Zr N Zr N Zr N Zr N Zr N Zr N Zr N Zr N Zr N Zr N Zr N", "substrate_atoms": 100, "positions_from_the_learned_potential_A": [[0.73, 3.52, 7.05], [-3.22, 6.18, 7.05], [2.32, 2.64, 7.47], [-4.81, 5.3, 7.47], [-0.96, 6.75, 8.04], [3.45, 4.09, 8.04], [-0.04, 8.25, 8.85], [-2.45, 5.59, 8.85], [1.71, 2.19, 9.28], [0.78, 4.85, 9.28], [-1.72, 5.75, 10.63], [-0.77, 8.41, 10.63], [0.0, 10.3, 11.0], [-2.49, 7.65, 11.0], [1.51, 3.79, 11.76], [0.98, 1.13, 11.76], [2.49, 5.26, 12.52], [-0.0, 7.92, 12.52], [-0.76, 9.82, 12.86], [-1.74, 7.16, 12.86], [0.76, 2.76, 14.29], [-3.25, 5.42, 14.29], [-2.49, 7.32, 14.63], [-0.0, 9.98, 14.63], [-0.98, 6.13, 15.39], [-1.51, 8.79, 15.39], [-0.0, 7.6, 16.16], [2.49, 4.94, 16.16], [-3.25, 6.84, 16.49], [0.76, 4.18, 16.49], [3.25, 5.1, 17.92], [-0.76, 7.76, 17.92], [-0.0, 9.65, 18.26], [-2.49, 6.99, 18.26], [1.51, 3.12, 19.08], [-4.01, 5.78, 19.09], [2.49, 4.62, 19.76], [0.01, 7.27, 19.74], [-0.79, 9.14, 20.15], [-1.72, 6.48, 20.13], [0.74, 2.12, 21.69], [1.68, 4.77, 21.55], [-2.49, 6.68, 21.83], [-0.06, 9.3, 21.88], [-0.93, 5.49, 22.67], [-1.61, 8.04, 22.76], [0.13, 6.9, 23.27], [2.48, 4.38, 23.29], [-2.74, 5.43, 24.57], [0.98, 3.66, 24.06], [0.73, 8.84, 7.05], [1.76, 6.18, 7.05], [2.32, 7.96, 7.47], [0.18, 5.3, 7.47], [-0.96, 1.43, 8.04], [-1.53, 4.09, 8.04], [-0.04, 2.93, 8.85], [2.54, 5.59, 8.85], [1.71, 7.51, 9.28], [-4.2, 4.85, 9.28], [3.26, 5.75, 10.63], [-0.77, 3.09, 10.63], [0.0, 4.99, 11.0], [2.49, 7.65, 11.0], [-3.47, 3.79, 11.76], [0.98, 6.45, 11.76], [-2.49, 5.26, 12.52], [-0.0, 2.6, 12.52], [-0.76, 4.5, 12.86], [3.25, 7.16, 12.86], [0.76, 8.08, 14.29], [1.74, 5.42, 14.29], [2.49, 7.32, 14.63], [-0.0, 4.66, 14.63], [4.01, 6.13, 15.39], [-1.51, 3.47, 15.39], [-0.0, 2.28, 16.16], [-2.49, 4.94, 16.16], [1.74, 6.84, 16.49], [0.76, 9.5, 16.49], [-1.74, 5.1, 17.92], [-0.76, 2.44, 17.92], [-0.0, 4.33, 18.26], [2.49, 6.99, 18.26], [1.51, 8.46, 19.05], [0.98, 5.78, 19.05], [-2.5, 4.62, 19.75], [0.0, 1.96, 19.79], [-0.8, 3.82, 20.16], [3.27, 6.51, 20.14], [0.82, 7.45, 21.5], [-3.27, 4.82, 21.65], [2.56, 6.68, 21.87], [-0.03, 4.02, 21.88], [3.93, 5.41, 22.61], [-1.47, 2.86, 22.73], [-0.06, 1.7, 23.66], [-2.71, 4.11, 23.36], [1.85, 6.3, 23.82], [0.56, 8.71, 23.74], [1.32, 9.17, 37.56], [-1.67, 4.91, 37.75], [0.32, 0.66, 35.38], [1.32, 9.17, 35.41], [1.32, 9.17, 33.11], [-0.68, 8.11, 33.11], [0.32, 0.66, 30.82], [1.32, 9.17, 30.82], [1.33, 9.16, 28.57], [0.32, 0.66, 28.43], [0.46, 0.57, 26.09], [1.33, 9.05, 26.41], [-0.68, 2.79, 37.56], [1.32, 3.85, 37.75], [-1.68, 4.91, 35.38], [-0.68, 2.79, 35.41], [-0.68, 2.79, 33.11], [2.31, 7.04, 33.11], [-1.68, 4.92, 30.82], [-0.68, 2.79, 30.82], [-0.69, 2.76, 28.52], [-1.68, 4.93, 28.5], [-1.67, 4.94, 26.28], [-0.74, 2.85, 26.28], [0.32, 5.98, 37.56], [2.32, 7.04, 37.75], [-0.68, 8.11, 35.38], [0.32, 5.98, 35.41], [0.32, 5.98, 33.11], [-1.68, 4.92, 33.11], [-0.68, 8.11, 30.82], [0.32, 5.98, 30.82], [0.33, 5.97, 28.55], [-0.68, 8.11, 28.48], [-0.67, 8.16, 26.32], [0.28, 6.0, 26.24], [3.31, 4.91, 37.56], [0.32, 0.66, 37.75], [2.31, 7.04, 35.38], [3.31, 4.91, 35.41], [3.31, 4.92, 33.11], [1.32, 3.85, 33.11], [2.31, 7.04, 30.82], [3.31, 4.92, 30.82], [3.31, 4.93, 28.52], [2.32, 7.02, 28.42], [2.32, 6.95, 26.13], [3.33, 4.87, 26.16], [-2.67, 7.04, 37.56], [-0.68, 8.11, 37.75], [1.31, 3.85, 35.38], [-2.67, 7.04, 35.41], [-2.67, 7.04, 33.11], [0.32, 0.66, 33.11], [1.32, 3.85, 30.82], [-2.67, 7.04, 30.82], [-2.7, 7.06, 28.56], [1.31, 3.86, 28.48], [1.26, 3.83, 26.16], [-2.67, 7.19, 26.4]], "relaxed_positions_A": [[0.73, 3.52, 7.05], [-3.22, 6.18, 7.05], [2.32, 2.64, 7.47], [-4.81, 5.3, 7.47], [-0.96, 6.75, 8.04], [3.45, 4.09, 8.04], [-0.04, 8.25, 8.85], [-2.45, 5.59, 8.85], [1.71, 2.19, 9.28], [0.78, 4.85, 9.28], [-1.72, 5.75, 10.63], [-0.77, 8.41, 10.63], [0.0, 10.3, 11.0], [-2.49, 7.65, 11.0], [1.51, 3.79, 11.76], [0.98, 1.13, 11.76], [2.49, 5.26, 12.52], [0.0, 7.92, 12.52], [-0.76, 9.82, 12.86], [-1.74, 7.16, 12.86], [0.76, 2.76, 14.29], [-3.25, 5.42, 14.29], [-2.49, 7.32, 14.63], [0.0, 9.98, 14.63], [-0.98, 6.13, 15.39], [-1.51, 8.79, 15.39], [0.0, 7.6, 16.16], [2.49, 4.94, 16.16], [-3.25, 6.84, 16.49], [0.76, 4.18, 16.49], [3.25, 5.1, 17.92], [-0.76, 7.76, 17.92], [0.0, 9.65, 18.26], [-2.49, 6.99, 18.26], [1.51, 3.14, 19.03], [-4.01, 5.8, 19.05], [2.49, 4.61, 19.78], [0.01, 7.26, 19.76], [-0.78, 9.15, 20.12], [-1.73, 6.51, 20.1], [0.77, 2.11, 21.64], [1.71, 4.78, 21.52], [-2.46, 6.66, 21.86], [-0.07, 9.29, 21.89], [-0.91, 5.54, 22.58], [-1.61, 8.07, 22.75], [0.13, 6.9, 23.31], [2.51, 4.42, 23.35], [-2.72, 5.47, 24.47], [0.9, 3.71, 23.93], [0.73, 8.84, 7.05], [1.76, 6.18, 7.05], [2.32, 7.96, 7.47], [0.18, 5.3, 7.47], [-0.96, 1.43, 8.04], [-1.53, 4.09, 8.04], [-0.04, 2.93, 8.85], [2.54, 5.59, 8.85], [1.71, 7.51, 9.28], [-4.2, 4.85, 9.28], [3.26, 5.75, 10.63], [-0.77, 3.09, 10.63], [0.0, 4.99, 11.0], [2.49, 7.65, 11.0], [-3.47, 3.79, 11.76], [0.98, 6.45, 11.76], [-2.49, 5.26, 12.52], [0.0, 2.6, 12.52], [-0.76, 4.5, 12.86], [3.25, 7.16, 12.86], [0.76, 8.08, 14.29], [1.74, 5.42, 14.29], [2.49, 7.32, 14.63], [0.0, 4.66, 14.63], [4.01, 6.13, 15.39], [-1.51, 3.47, 15.39], [0.0, 2.28, 16.16], [-2.49, 4.94, 16.16], [1.74, 6.84, 16.49], [0.76, 9.5, 16.49], [-1.74, 5.1, 17.92], [-0.76, 2.44, 17.92], [0.0, 4.33, 18.26], [2.49, 6.99, 18.26], [1.52, 8.47, 19.01], [0.98, 5.8, 19.0], [-2.49, 4.61, 19.79], [0.02, 1.96, 19.83], [-0.76, 3.84, 20.15], [3.26, 6.52, 20.11], [0.81, 7.45, 21.47], [-3.27, 4.81, 21.61], [2.56, 6.68, 21.88], [0.01, 4.02, 21.94], [3.95, 5.42, 22.59], [-1.47, 2.86, 22.7], [-0.03, 1.72, 23.65], [-2.7, 4.09, 23.35], [1.87, 6.31, 23.77], [0.57, 8.71, 23.69], [1.26, 9.18, 37.52], [-1.73, 4.93, 37.71], [0.26, 0.67, 35.34], [1.26, 9.18, 35.37], [1.26, 9.18, 33.06], [-0.73, 8.12, 33.06], [0.26, 0.67, 30.77], [1.26, 9.18, 30.77], [1.29, 9.16, 28.52], [0.27, 0.65, 28.41], [0.39, 0.6, 26.11], [1.27, 9.1, 26.36], [-0.73, 2.8, 37.52], [1.26, 3.86, 37.71], [-1.73, 4.93, 35.34], [-0.73, 2.8, 35.37], [-0.73, 2.8, 33.06], [2.26, 7.05, 33.06], [-1.73, 4.93, 30.77], [-0.73, 2.8, 30.77], [-0.74, 2.78, 28.49], [-1.73, 4.94, 28.45], [-1.74, 4.95, 26.22], [-0.78, 2.84, 26.25], [0.26, 5.99, 37.52], [2.26, 7.05, 37.71], [-0.74, 8.12, 35.34], [0.26, 5.99, 35.37], [0.26, 5.99, 33.06], [-1.73, 4.93, 33.06], [-0.73, 8.12, 30.77], [0.26, 5.99, 30.77], [0.27, 5.99, 28.5], [-0.73, 8.12, 28.43], [-0.73, 8.17, 26.26], [0.23, 6.01, 26.2], [3.25, 4.93, 37.52], [0.26, 0.67, 37.71], [2.26, 7.05, 35.34], [3.25, 4.92, 35.37], [3.25, 4.93, 33.06], [1.26, 3.86, 33.06], [2.26, 7.05, 30.77], [3.25, 4.93, 30.77], [3.26, 4.93, 28.48], [2.26, 7.04, 28.4], [2.27, 6.99, 26.14], [3.27, 4.89, 26.11], [-2.73, 7.05, 37.52], [-0.73, 8.12, 37.71], [1.26, 3.86, 35.34], [-2.73, 7.05, 35.37], [-2.73, 7.05, 33.06], [0.26, 0.67, 33.06], [1.26, 3.86, 30.77], [-2.73, 7.05, 30.77], [-2.75, 7.07, 28.52], [1.26, 3.87, 28.44], [1.19, 3.83, 26.13], [-2.73, 7.2, 26.35]], "largest_force_eV_per_A": 0.051}, "notes_on_the_results": {"warnings": ["The Fermi level has reached r²SCAN's own conduction band, whose carriers hold it back, so the barriers are less sure. The edges are read just behind the relaxed atoms.", "The crystals have begun to react or mix, and the values include that. These atoms have lost at least half of their shortest bonds to their own crystal, and are bonded to the other: 1 O of Ga₂O₃ (from Ga to Zr)."]}, "run_times": ["structure search with the learned potential PET-MAD and D3 (160 atoms): 480 s on 16 vCPUs (AMD EPYC).", "r²SCAN+rVV10 potentials and edges of a bulk crystal in our DFT code (10 atoms): 5 s on 16 vCPUs (AMD EPYC).", "HSE06 band edges of a bulk crystal in our DFT code (10 atoms): 7 s on 16 vCPUs (AMD EPYC).", "r²SCAN+rVV10 relaxation of a slab in our DFT code, 3 runs (60 to 160 atoms): 41 to 216 s each on 16 vCPUs (AMD EPYC, Intel Xeon).", "r²SCAN+rVV10 single point of a slab in our DFT code (160 atoms): 267 s on 60 vCPUs (AMD EPYC).", "r²SCAN+rVV10 single point of a slab in our DFT code, 2 runs (60 to 100 atoms): 92 to 207 s each on 16 vCPUs (AMD EPYC)."]}